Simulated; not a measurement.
{"material": "amorphous Si₇₄Ta₂₆ oxide", "family": "silicate, aluminate and oxynitride glasses", "design": {"Al": 0, "Mg": 0, "Sr": 0, "La": 0, "Y": 0, "Sc": 0, "Ta": 26, "Ti": 0, "nitrogen": 0}, "nominal_atomic_percent": {"Si": 23.64, "Ta": 8.31, "O": 68.05}, "method": "One small cell of this glass, which a learned potential quenched from the melt. r²SCAN in the DFT code relaxed the atoms without spin, in a cell whose volume the potential had set, and HSE06 was run on the result. A gap lies between a cell's highest filled and lowest empty levels at Γ, so tail and defect states count. The formation energy is from the elements' crystals and O₂ and N₂ molecules, with no correction. The quench is many orders of magnitude faster than any real melt's, and the glass has no hydrogen or pores, so a deposited film may be denser or lighter. This composition may crystallise or unmix when it is really melted.", "check_against_measurements": "None of these values has been checked against measurements.", "atoms_in_the_cell": {"O": 53, "Si": 19, "Ta": 6}, "shows_crystalline_order": false, "formation_energy_ev_per_atom": -2.912, "r2scan_gap_ev": 4.342, "hse06_gap_ev": 5.502, "relaxation": {"converged": true, "steps": 9, "energy_change_ev": -0.115, "largest_force_left_ev_per_angstrom": 0.012}, "structure_from_the_learned_potential": {"cubic_cell_side_angstrom": 10.715, "positions_angstrom": {"O": [[3.189, 6.09, 3.305], [2.285, 5.942, 0.826], [7.949, 9.763, 2.825], [3.874, 9.198, 6.709], [8.442, 1.048, 1.121], [3.785, 9.939, 9.254], [4.012, 2.148, 3.515], [1.239, 7.783, 3.044], [6.206, 7.799, 2.581], [8.893, 5.495, 3.413], [7.634, 5.912, 1.242], [0.962, 5.492, 4.611], [6.393, 1.697, 5.677], [7.795, 7.795, 4.589], [8.196, 7.254, 8.863], [6.558, 6.172, 6.176], [1.501, 5.517, 7.153], [2.957, 1.851, 9.908], [5.872, 3.768, 7.117], [1.331, 10.52, 9.318], [2.347, 7.591, 5.38], [3.149, 7.348, 8.529], [9.645, 2.308, 9.855], [6.329, 7.683, 10.674], [7.704, 4.048, 5.242], [8.793, 3.607, 1.382], [4.105, 5.672, 6.86], [4.939, 5.92, 1.333], [5.694, 8.374, 8.308], [3.081, 9.707, 4.039], [0.138, 1.986, 1.568], [9.498, 6.317, 6.385], [10.04, 0.829, 7.473], [1.186, 2.711, 8.265], [3.624, 1.048, 5.574], [9.534, 4.686, 8.528], [2.669, 10.525, 0.901], [2.428, 3.487, 5.476], [0.592, 10.311, 2.605], [6.639, 1.301, 3.057], [0.52, 6.414, 9.631], [1.172, 3.906, 10.561], [3.083, 4.511, 8.969], [1.466, 9.969, 6.166], [3.445, 8.1, 1.574], [8.183, 2.557, 7.372], [10.36, 5.638, 1.227], [1.36, 1.692, 3.958], [5.832, 9.768, 4.367], [9.387, 1.138, 3.565], [10.582, 3.623, 6.258], [6.001, 5.828, 8.734], [10.427, 8.446, 7.91]], "Si": [[9.465, 2.269, 0.732], [2.92, 5.799, 7.948], [8.083, 0.656, 2.66], [2.155, 3.223, 9.445], [2.786, 2.132, 4.642], [4.1, 8.691, 8.238], [0.205, 1.137, 2.959], [6.941, 8.782, 3.633], [2.749, 9.15, 5.565], [6.582, 7.297, 9.138], [7.076, 3.025, 6.326], [6.303, 6.814, 1.312], [2.747, 0.221, 10.045], [5.638, 5.351, 7.212], [3.475, 6.474, 1.746], [8.936, 5.148, 1.83], [1.894, 6.705, 4.089], [1.176, 4.472, 5.877], [0.89, 5.471, 0.206]], "Ta": [[9.96, 2.851, 7.994], [8.176, 5.966, 5.129], [0.428, 10.134, 7.722], [2.229, 9.345, 2.384], [5.29, 0.913, 4.416], [9.841, 6.542, 8.29]]}}, "structure_relaxed_by_dft": {"cubic_cell_side_angstrom": 10.715, "positions_angstrom": {"O": [[3.167, 6.068, 3.299], [2.309, 5.952, 0.804], [7.949, 9.779, 2.812], [3.878, 9.138, 6.681], [8.44, 1.062, 1.107], [3.762, 9.931, 9.222], [4.033, 2.168, 3.496], [1.227, 7.767, 3.016], [6.212, 7.798, 2.588], [8.914, 5.526, 3.438], [7.668, 5.932, 1.247], [0.954, 5.468, 4.594], [6.383, 1.738, 5.669], [7.764, 7.821, 4.603], [8.161, 7.215, 8.88], [6.642, 6.196, 6.293], [1.546, 5.48, 7.127], [2.959, 1.845, 9.924], [5.888, 3.772, 7.135], [1.318, 10.541, 9.318], [2.296, 7.585, 5.358], [3.143, 7.327, 8.523], [9.628, 2.374, 9.857], [6.317, 7.687, 10.694], [7.705, 4.105, 5.253], [8.802, 3.615, 1.424], [4.141, 5.67, 6.856], [4.96, 5.906, 1.362], [5.682, 8.355, 8.319], [3.037, 9.68, 4.025], [0.139, 1.976, 1.54], [9.534, 6.361, 6.375], [10.025, 0.807, 7.492], [1.192, 2.711, 8.264], [3.616, 1.033, 5.533], [9.551, 4.702, 8.478], [2.682, 10.504, 0.89], [2.43, 3.47, 5.438], [0.57, 10.304, 2.573], [6.657, 1.317, 3.068], [0.461, 6.412, 9.669], [1.174, 3.91, 10.559], [3.087, 4.504, 8.972], [1.469, 9.97, 6.193], [3.456, 8.088, 1.6], [8.192, 2.568, 7.339], [10.399, 5.63, 1.283], [1.374, 1.665, 3.921], [5.825, 9.801, 4.331], [9.393, 1.152, 3.54], [10.581, 3.611, 6.255], [5.961, 5.813, 8.795], [10.394, 8.456, 7.941]], "Si": [[9.455, 2.291, 0.738], [2.946, 5.775, 7.936], [8.088, 0.672, 2.644], [2.156, 3.215, 9.444], [2.794, 2.117, 4.603], [4.093, 8.673, 8.227], [0.202, 1.13, 2.929], [6.937, 8.808, 3.621], [2.723, 9.132, 5.564], [6.546, 7.278, 9.165], [7.081, 3.061, 6.315], [6.317, 6.805, 1.327], [2.747, 0.216, 10.045], [5.666, 5.352, 7.258], [3.493, 6.468, 1.753], [8.957, 5.158, 1.863], [1.872, 6.684, 4.067], [1.183, 4.445, 5.858], [0.895, 5.466, 0.224]], "Ta": [[9.956, 2.828, 7.989], [8.183, 6.007, 5.147], [0.423, 10.126, 7.739], [2.194, 9.321, 2.373], [5.305, 0.952, 4.403], [9.81, 6.547, 8.303]]}}, "run_times": ["a learned potential's quench at 7 K/ps in LAMMPS, 4 melts to a run, 4 runs (397 to 404 atoms): 2,493 to 3,990 s each on 4 vCPUs (AMD EPYC, Intel Xeon).", "a learned potential's quench of 6 small cells in LAMMPS (78 atoms): 181 s on 4 vCPUs (AMD EPYC).", "r²SCAN relaxation, 6 runs (78 to 82 atoms): 32 to 181 s each on 16 vCPUs (AMD EPYC, Intel Xeon).", "r²SCAN single point, 6 runs (78 to 82 atoms): 8 to 17 s each on 16 vCPUs (Intel Xeon).", "HSE06 single point, 6 runs (78 to 82 atoms): 22 to 65 s each on 16 vCPUs (Intel Xeon)."]}